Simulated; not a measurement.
{"formula": "La4Rh7P6", "space_group": "Im-3m", "property": "plasma frequency and Fermi velocity", "method": {"name": "r²SCAN", "program": "The DFT code and BoltzTraP2 26.3.1", "known_error": "In our tests on 28 metals, its plasma frequencies missed the measured ones by 13% in the median and were mostly too high, most of all in the magnets Fe and FeSn, at 1.7 and 2.6 times the measured."}, "notes": ["BoltzTraP2 interpolated the bands from 35 irreducible k-points. The sums over the Fermi surface are at 300 K, without spin–orbit coupling. The plasma frequency is Drude's, unscreened. All electrons are taken to have one mean free path λ, which isn't calculated. Correlations that make electrons heavier are left out.", "These are the figures of the magnetic order that is given, and can change much with that order."], "caution": "The crystal's structure or ground state is in some doubt; see the notes after the results.", "structure": {"cell": {"a": 8.453}, "sites": [["La", "8c", 0.25, 0.25, 0.25], ["Rh", "2a", 0, 0, 0], ["Rh", "12d", 0.25, 0, 0.5], ["P", "12e", 0.3372, 0, 0]], "relaxed_in": "r²SCAN", "starting_structure": "a guess, made by putting other elements into a known structure and scaling its cell"}, "values": {"plasma_frequency_eV": 2.1, "rms_fermi_velocity_1e5_m_per_s": 2.45, "resistivity_times_mean_free_path_1e-16_ohm_m2": 30.0, "spin_polarisation_of_current_percent": -4}, "ground_state": {"method": "r²SCAN", "program": "dft", "energy_above_hull_meV_per_atom": 208, "magnetic_order": "ferromagnetic", "kind_of_order_is_decided_in_this_method": false}, "notes_on_the_results": {"notes": ["The mean plasma frequency is 1.46 eV for the majority spin and 1.51 eV for the minority spin, which add in squares. In these sums the two spins have 0.29 and 0.20 states per eV and atom, with root-mean-square velocities of 2.22 and 2.76 × 10⁵ m/s. With one relaxation time, the current's spin polarisation is 4%, in favour of the minority spin.", "The remaining notes are on the crystal's structure and ground state.", "The magnetic order is undecided, since the lowest states are too close to rank with confidence. DFT often gives a metal weak moments that the real one lacks, so this one's may not be real."]}, "run_times": {"this_property": ["r²SCAN single point with band energies, 3 runs (17 atoms, 7×7×7 k-mesh, spin-polarised): from 20 s (bands at 20 k-points) to 57 s (bands at 35 k-points) on 16 vCPUs, summing to 1.9 min.", "BoltzTraP2, band interpolation and Boltzmann transport, 2 runs (17 atoms, 13 bands): 7 s (20 irreducible k-points) and 8 s (35 irreducible k-points) on 4 vCPUs (AMD EPYC).", "Together these used 32 vCPU-minutes."]}}